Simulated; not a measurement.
{"formula": "Ba2Ni5Ga4", "space_group": "Fmmm", "property": "orbital make-up of the electronic states", "method": {"name": "r²SCAN, with Löwdin's projections of the states", "program": "our DFT code", "known_error": "In our tests on 61 crystals, our DFT code and VASP agreed within 0.05 eV on a centre and 1 point on a share nine times in ten, but another choice of orbitals often changes a share by 10 to 60% of itself, and typically moves a centre by 0.1 eV, or by 0.3 for an early metal's d and 0.7 for a metal's p."}, "notes": ["Our DFT code projects the states on free atoms' orbitals, made orthogonal by Löwdin's method, and our own script averages over energy, so counts and shares are approximate.", "A shell's centre is the mean energy of the middle 80% of its filled states, over all its element's atoms, and its marks are the means around their 10% and 90% points. Its count includes its share of the bonds, so a formally empty shell has one too.", "Energies are from the Fermi level, and states are counted down to −12 eV, or −17 for Ba 5p, Ga 4s and Ga 4p. A shell may have gaps between its marks, so its centre is a mean and needn't be a level. Weight in a distant band can pull a mark far out, and the centre too.", "Densities of states are of both spins, and are converged to about 5%, except beside narrow peaks and in dips. Those at the Fermi level are averaged over about 0.1 eV, so beside a steep edge they take in its tail.", "The rest of the states lies in shells that aren't named, such as most elements' outer s, or in no orbital, as between the atoms. Most metals' empty p shells aren't projected on, so their neighbours' counts and shares take in part of that weight.", "The empty d shell of Ba is projected on for the shares, and not for the counts.", "The d shell of Ba is wide enough to take in part of the neighbours' states, so its weight at the Fermi level can be too high.", "These states are calculated without spin–orbit coupling, which would split Ba 5p."], "caution": "The crystal's structure or ground state is in some doubt; see the notes after the results.", "structure": {"cell": {"a": 5.558, "b": 10.243, "c": 14.145}, "sites": [["Ba", "8i", 0, 0, 0.3623], ["Ni", "4a", 0, 0, 0], ["Ni", "8e", 0.25, 0.25, 0], ["Ni", "8f", 0.25, 0.25, 0.25], ["Ga", "16m", 0, 0.1681, 0.1249]], "relaxed_in": "r²SCAN", "starting_structure": "a guess, made by putting other elements into a known structure and scaling its cell"}, "values": {"filled_shells": {"Ba 5p": {"electrons_per_atom": 5.9, "centre_eV": -13.39, "lower_mark_eV": -13.7, "upper_mark_eV": -12.0}, "Ni 3d": {"electrons_per_atom": 8.9, "centre_eV": -1.77, "lower_mark_eV": -2.9, "upper_mark_eV": -1.0}, "Ga 4s": {"electrons_per_atom": 1.4, "centre_eV": -6.55, "lower_mark_eV": -8.5, "upper_mark_eV": -2.6}, "Ga 4p": {"electrons_per_atom": 2.5, "centre_eV": -2.82, "lower_mark_eV": -7.2, "upper_mark_eV": -0.6}}, "states_at_the_fermi_level_per_eV_per_atom": 0.56, "mean_states_per_eV_per_atom_in_ranges_from_the_fermi_level": {"−1.5 to 0 eV": 1.2, "−0.3 to 0 eV": 0.58, "0 to 0.3 eV": 0.51, "0 to 1.5 eV": 0.5}, "shares_at_the_fermi_level_percent": {"Ni 3d": 47, "Ga 4p": 28, "Ba 5d": 12, "Ga 4s": 4, "the rest": 9}, "states_at_the_fermi_level_per_eV_per_atom_of_its_element": {"Ba 5d": 0.38, "Ni 3d": 0.58, "Ga 4s": 0.059, "Ga 4p": 0.44}}, "ground_state": {"method": "r²SCAN", "program": "our DFT code", "energy_above_hull_meV_per_atom": 75, "magnetic_order": "ferromagnetic", "kind_of_order_is_decided_in_this_method": false}, "notes_on_the_results": {"notes": ["Within 1.5 eV of the Fermi level the density of states, per eV and atom and averaged over about 0.1 eV, is highest (3.55) at the lower end of that range. Within 1.5 eV of the Fermi level it is lowest (0.36) at +1.40 eV.", "The remaining notes are on the crystal's structure and ground state.", "The magnetic order is undecided, since the lowest states are too close to rank with confidence. DFT often gives a metal weak moments that the real one lacks, so this one's may not be real."]}, "run_times": {"this_property": ["Our DFT code, r²SCAN single point with density of states, 2 runs (11 atoms, 8×8×8 k-mesh, 14×14×14 k-mesh for the density of states, spin-polarised): 1.9 to 2.1 min each on 16 vCPUs (AMD EPYC).", "Of these, the runs added for the analysis of the shells (methods run: r²SCAN) used 31 vCPU-minutes.", "Of these, the runs added for the analysis of the Fermi level (methods run: r²SCAN) used 33 vCPU-minutes.", "A calculation may also rest on runs that weren't added for it."]}}